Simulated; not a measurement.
{"formula": "Cu6GeWSe8", "space_group": "P6_3mc", "property": "Bader charges", "method": {"name": "r²SCAN, with Bader's analysis of the density", "program": "our DFT code", "known_error": "In our tests on over 100 crystals, our DFT code's and VASP's mean charges of an element differed by 0.01 e in the median, and by about 0.3 e at most, in perchlorates, where our DFT code's match a calculation with all the electrons."}, "notes": ["Sites are numbered by element in the order of the structure's list, and are given only where an element's atoms differ by 0.05 e or more.", "A Bader charge is not an oxidation state: in a salt it's usually smaller, and in an alloy it also counts how the atoms share the space.", "Our own script averages the atoms' charges, and gives any maximum of the density on a bond between two like atoms of a non-metal or metalloid to those atoms.", "The values leave out spin–orbit coupling.", "The remaining notes are on the crystal's structure and ground state.", "r²SCAN puts Cu's and Ag's filled d levels too high, so such a compound's gap is typically 0.6 to 1.1 eV too narrow, and can close."], "values": {"mean_charges_e": {"Cu": 0.42, "Ge": 0.98, "W": 1.26, "Se": -0.59}, "charges_of_unlike_sites_e": {"Se1": -0.65, "Se2": -0.53, "Se3": -0.65, "Se4": -0.54}, "mean_basin_volumes_Å3": {"Cu": 14.7, "Ge": 16.3, "W": 15.3, "Se": 28.4}}, "structure": {"cell": {"a": 7.874, "c": 12.922}, "sites": [["Cu", "6c", 0.165, 0.835, 0], ["Cu", "6c", 0.5002, 0.4998, 0.254], ["Ge", "2a", 0, 0, 0.25], ["W", "2b", "1/3", "2/3", 0.879], ["Se", "2a", 0, 0, 0.4355], ["Se", "2b", "1/3", "2/3", 0.6937], ["Se", "6c", 0.167, 0.833, 0.1874], ["Se", "6c", 0.4992, 0.5008, 0.9399]], "relaxed_in": "r²SCAN", "starting_structure": "a guess, made by putting other elements into another crystal's structure, and relaxing or resizing it with learned potentials"}, "ground_state": {"method": "r²SCAN", "program": "our DFT code", "energy_above_hull_meV_per_atom": 0, "magnetic_order": "none"}, "run_times": {"this_property": ["Our DFT code, r²SCAN single point with Bader charges (32 atoms, 75 k-points): 59 s on 16 vCPUs (Intel Xeon)."]}}